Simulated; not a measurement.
{"subject": "Segregation of Ni to the Σ7 (111) twist boundary of Cu (fcc)", "series": ["Guests at the Σ7 (111) twist boundary of Cu (fcc), in which the guest changes", "Ni at the grain boundaries of Cu (fcc), in which the boundary changes", "Ni at the Σ7 (111) twist boundary of fcc metals, in which the host changes"], "method": "Plane-wave PAW r²SCAN, at a cutoff of 480 eV, with no spin–orbit coupling, zero-point energy or entropy. The periodic cell has 273 sites and one guest for every 1.16 nm² of the boundary, 11.6 Å from its images. Its size is fixed, and its second boundary, whose atoms are held, is 14.6 Å away. The learned potential PET-MAD proposed forms at the boundary from 43 starts. r²SCAN relaxed 17 of those forms, mostly the likeliest to be lowest. The perfect crystal, in a cell of 108 sites, was searched likewise. The starts had the guest both on sites and in holes, and an atom that it replaces goes to the perfect crystal. The boundary has more symmetry than the whole cell, so some of the forms that were relaxed may be near copies. Only the lowest of any that match is listed. A guest beside a vacancy wasn't tried, and a large one may lie lower there. Relaxations ran to 0.015 eV/Å, looser than the program's default, on 4 k-points with a Gaussian smearing of 0.25 eV. Each energy is a single point on 20 k-points, at a smearing of 0.15 eV, with a search for lower electronic states, extrapolated to no smearing. In those the program solves a few k-points and interpolates to the rest, which isn't its default, and the search's trials take a coarser mesh. The other cells' meshes are about as dense. The other methods are such single points on r²SCAN's lowest structures, scaled to their own volume of Cu: PBEsol (360 eV, lengths × 0.9964) and RPBE (360 eV, lengths × 1.0269). Neighbours are an element's atoms up to 1.25 times as far as its nearest. A segregation energy is a form's energy less that of the guest's lowest form in the perfect crystal, so a negative one means that the boundary binds it. Whether the guest would dissolve or precipitate isn't tested.", "known_errors": "In our tests on 14 cases in metals, twice the area moved the lowest segregation energy by 0.04 eV on average (6% of the mean size, and at most 0.20 eV), and the change in the work of separation by 0.05 eV on average (5% of the mean size, and at most 0.39 eV). Harder searches on other potentials found a form over 0.05 eV lower, in the bulk or at the boundary, in none of 40 random cases, and on the faces in 1 of 40.", "lab_check": "This sort missed its lab check, of segregation energies in metals. Differences between guests' enthalpies in one metal were off by 0.43 eV, or 139% of their measured size. The median of three of our higher-energy boundaries stood for a polycrystal. Ours is the lowest site's energy at 0 K, while a measurement is made hot, and averages over many sites.", "clean_boundary": {"method": "r²SCAN", "crystal": "fcc", "sigma": 7, "disorientation_deg": 38.21, "energy_J_m2": 0.41, "excess_volume_A": 0.11, "work_of_separation_J_m2": 2.73, "roomiest_hole_radius_A": 1.83, "roomiest_hole_radius_in_the_bulk_A": 1.79, "repeat_in_coincidence_cells": 1, "found_by": "A search of 3,445 trials on interatomic potentials, ranked by the learned PET-MAD, varied the grains' slide, the boundary's number of atoms and its repeat, at the crystal's composition. r²SCAN relaxed the lowest candidates, and this is the lowest of those that ended soundly, or the simplest that ties with it. Another form lies within 3% of its energy."}, "in_the_perfect_crystal": [{"form": "in place of Cu", "r²SCAN": {"site_without_the_guest": {"neighbours": "12 Cu at a mean 2.53 Å", "Voronoi_volume_A3": 11.4}, "guest_to_neighbours_A": {"Cu": [2.51, 2.51, 2.52, 2.52, 2.52, 2.52, 2.52, 2.52, 2.52, 2.52, 2.52, 2.52]}, "guest_Voronoi_volume_A3": 11.3, "largest_move_of_the_host_A": 0.01, "guest_Bader_charge_e": -0.08}}], "at_the_boundary": [{"form": "in place of Cu, 3.1 Å from the plane (the tightest site)", "r²SCAN": {"site_without_the_guest": {"neighbours": "12 Cu at a mean 2.53 Å", "Voronoi_volume_A3": 11.4}, "guest_to_neighbours_A": {"Cu": [2.51, 2.51, 2.51, 2.51, 2.51, 2.51, 2.51, 2.51, 2.52, 2.52, 2.52, 2.53]}, "guest_Voronoi_volume_A3": 11.2, "largest_move_of_the_host_A": 0.03, "guest_Bader_charge_e": -0.08, "segregation_energy_eV": 0.02}}, {"form": "in place of Cu, 1.1 Å from the plane (the roomiest site)", "r²SCAN": {"site_without_the_guest": {"neighbours": "10 Cu at a mean 2.51 Å", "Voronoi_volume_A3": 11.9}, "guest_to_neighbours_A": {"Cu": [2.34, 2.45, 2.46, 2.48, 2.48, 2.52, 2.52, 2.54, 2.56, 2.57]}, "guest_Voronoi_volume_A3": 11.7, "largest_move_of_the_host_A": 0.05, "guest_Bader_charge_e": -0.08, "segregation_energy_eV": 0.11}}], "lowest_form": {"segregation_energy_eV": {"r²SCAN": 0.02, "PBEsol": 0.02, "RPBE": 0.01}, "agreement": "In r²SCAN, PBEsol and RPBE the value is within 0.05 eV of zero."}, "cohesion": {"method": "The cell is parted at the weakest cut that was found for the clean boundary (others may be as weak) by 13 Å of vacuum, with a dipole correction, and relaxed. The change in the work of separation is the guest's energy on the faces less that in its lowest form at the boundary (Rice and Wang's measure), so a positive one strengthens it and a negative one embrittles it. This is ideal brittle parting, with no plasticity, and it matters only as far as the guest gathers there. r²SCAN relaxed 2 of the potential's forms on the faces.", "lab_check": "This sort passed its lab check, of the sign of a guest's effect on cohesion in metals. Most of those measurements are loose, and the size of the change is unchecked.", "with_the_guest_in_its_lowest_form_on_or_just_under_either_face": {"form": "in place of Cu, 2.0 Å beneath the outermost plane of a face", "r²SCAN": {"site_without_the_guest": {"neighbours": "12 Cu at a mean 2.52 Å", "Voronoi_volume_A3": 11.4}, "guest_to_neighbours_A": {"Cu": [2.49, 2.49, 2.49, 2.51, 2.52, 2.52, 2.52, 2.52, 2.52, 2.52, 2.52, 2.52]}, "guest_Voronoi_volume_A3": 11.2, "largest_move_of_the_host_A": 0.03, "guest_Bader_charge_e": -0.06, "change_in_work_function_eV": 0.0, "segregation_energy_eV": 0.03}, "change_in_work_of_separation_eV_per_guest": {"r²SCAN": 0.01, "PBEsol": 0.01, "RPBE": 0.01}, "at_this_coverage": {"r²SCAN": {"J_m2": 0.0, "percent_of_the_clean_work": 0.1}}, "agreement": "In r²SCAN, PBEsol and RPBE the value is within 0.05 eV of zero."}, "with_the_guest_left_where_that_cut_finds_it": "the same form"}, "structure": {"about": "The lowest form at the boundary, relaxed in r²SCAN, in Å, from the guest outwards. The boundary is normal to z.", "cell": [[10.034, 5.793, 0.0], [-10.034, 5.793, 0.0], [0.919, 1.847, 27.057]], "atoms": "Ni 0.00 0.00 0.00; Cu 1.90 -1.63 0.01; Cu 0.46 2.46 0.01; Cu -1.40 0.25 -2.07; Cu -2.37 -0.82 0.01; Cu -0.46 -2.47 -0.01; Cu 2.37 0.84 -0.01; Cu 1.43 -0.26 2.05; Cu -0.95 -1.09 2.06; Cu 0.91 1.10 -2.08; Cu -1.91 1.64 -0.01; Cu -0.48 1.38 2.06; Cu 0.49 -1.36 -2.07; Cu 0.96 -2.75 2.06; Cu -2.87 0.56 2.06; Cu 1.91 2.21 2.06; Cu -1.93 -2.27 -2.02; Cu 2.92 -0.51 -2.03; Cu -1.01 2.81 -2.04; Cu 0.03 -0.10 -4.19; Cu 1.42 3.52 -2.01; Cu 2.33 -2.98 -2.04; Cu -3.77 -0.51 -2.03; Cu -1.43 -3.58 2.06; Cu 0.47 -1.37 4.12; Cu 3.82 0.56 2.06; Cu -3.34 -1.92 2.07; Cu 3.34 -1.93 2.07; Cu -2.38 3.04 2.06; Cu 0.95 1.11 4.13; Cu 1.42 -4.14 -0.01; Cu -1.44 0.28 4.13; Cu 0.00 3.86 2.07; Cu 4.31 -0.83 0.01; Cu 2.88 3.31 -0.01; Cu -4.31 0.85 -0.01; Cu -2.88 -3.31 0.01; Cu -1.43 4.15 0.01; Cu 3.34 1.92 -2.11; Cu -3.35 1.93 -2.11; Cu -0.01 -3.87 -2.11; Cu -0.39 2.34 -4.27; Cu -2.41 0.72 -4.21; Cu 1.96 1.58 -4.22; Cu 0.53 -2.61 -4.21; Cu 2.37 -0.99 -4.27; Cu -1.88 -1.70 -4.29; Cu -0.96 -4.94 -0.01; Cu -3.81 3.31 -0.01; Cu 4.77 1.65 -0.01; Cu 3.80 -3.31 0.01; Cu -4.77 -1.64 0.01; Cu 2.86 -0.54 4.12; Cu -1.91 -2.20 4.13; Cu 0.96 4.96 0.01; Cu -0.95 2.76 4.13; Cu 0.00 -3.85 4.13; Cu 0.48 -5.23 2.06; Cu -3.82 -0.54 4.12; Cu 4.77 -2.27 -2.01; Cu -5.26 -0.26 2.06; Cu 2.39 -3.03 4.13; Cu -3.34 1.94 4.13; Cu 1.43 3.59 4.13; Cu -4.78 2.22 2.06; Cu 3.35 1.94 4.13; Cu 4.31 3.04 2.06; Cu -4.36 -2.98 -2.04; Cu -0.42 5.29 -2.03; Cu 5.28 0.24 -2.08; Cu -2.82 3.18 -4.21; Cu 4.28 0.73 -4.22; Cu 1.46 4.09 -4.29; Cu -1.38 -4.22 -4.22; Cu -4.32 -0.99 -4.27; Cu 5.74 -1.10 2.06; Cu -0.01 0.01 6.20; Cu 2.96 -3.45 -4.26; Cu -5.78 1.10 -2.09; Cu -0.94 0.99 -6.29; Cu 1.45 0.18 -6.29; Cu -0.43 -1.48 -6.30; Cu -0.97 4.81 -4.27; Cu -4.72 1.57 -4.22; Cu 3.87 3.18 -4.21; Cu -3.73 -3.46 -4.27; Cu 0.94 -5.07 -4.22; Cu 4.81 -1.70 -4.29; Cu 1.90 -1.64 6.18; Cu -6.20 -1.36 -2.09; Cu -2.39 -0.83 6.19; Cu 2.40 0.85 6.18; Cu -0.48 -2.47 6.19; Cu 5.25 0.28 4.13; Cu 6.21 1.38 2.07; Cu 4.78 -2.20 4.13; Cu -6.69 0.00 0.00; Cu 6.69 0.00 0.00; Cu -0.48 5.25 4.12; Cu 0.49 2.48 6.20; Cu -1.90 1.68 6.21; Cu 0.99 2.66 -6.31; Cu -2.85 -0.65 -6.32; Cu 1.94 -2.33 -6.31; Cu -5.74 1.11 4.13; Cu -1.40 3.47 -6.31; Cu -3.32 1.83 -6.30; Cu 3.37 1.83 -6.30; Cu 3.84 -0.65 -6.32; Cu -2.35 -3.13 -6.32; Cu 0.03 -3.96 -6.30; Cu -4.29 0.85 6.18; Cu 4.30 -0.83 6.19; Cu -6.21 -1.37 4.13; Cu -1.44 4.15 6.18; Cu 1.44 -4.12 6.21; Cu -7.17 1.38 2.07; Cu -2.86 -3.31 6.20; Cu 5.74 2.77 4.13; Cu 2.87 3.33 6.20; Cu 7.18 -1.36 -2.09; Cu -6.66 -0.10 -4.20; Cu 6.72 -0.10 -4.20; Cu 7.60 1.10 -2.09; Cu -4.79 -1.64 6.18; Cu 0.95 4.96 6.19; Cu -7.64 -1.10 2.07; Cu -3.82 3.32 6.19; Cu 4.79 1.68 6.21; Cu -5.23 0.18 -6.29; Cu -4.75 -2.33 -6.31; Cu 4.34 -3.13 -6.31; Cu 1.44 -0.20 8.21; Cu -8.10 0.24 -2.08; Cu 7.16 -1.37 4.13; Cu 8.12 -0.27 2.06; Cu -0.97 -1.11 8.28; Cu -0.47 1.40 8.30; Cu 0.50 1.28 -8.36; Cu -1.41 -0.38 -8.37; Cu 0.99 -1.20 -8.36; Cu 5.75 0.99 -6.29; Cu -2.81 0.52 8.23; Cu 0.93 -2.71 8.27; Cu 7.64 1.11 4.13; Cu 1.96 2.22 8.28; Cu -1.88 2.10 -8.37; Cu 2.89 0.46 -8.37; Cu -0.93 -2.85 -8.37; Cu 6.26 -1.48 -6.30; Cu 3.29 -1.96 8.23; Cu -0.05 3.84 8.23; Cu 6.67 0.01 6.20; Cu 3.88 0.52 8.23; Cu -3.40 -1.95 8.23; Cu -6.20 2.48 6.20; Cu -8.13 0.28 4.13; Cu -1.38 -3.57 8.28; Cu -6.70 0.01 6.20; Cu -2.41 3.08 8.27; Cu 0.03 3.76 -8.37; Cu 2.42 2.94 -8.37; Cu -3.80 0.46 -8.37; Cu -3.32 -2.03 -8.37; Cu 3.37 -2.03 -8.37; Cu 1.46 -3.69 -8.37; Cu -7.12 -1.48 -6.30; Cu -5.25 -0.20 8.21; Cu -4.73 2.22 8.28; Cu 2.38 4.69 8.28; Cu 4.28 3.08 8.27; Cu 4.80 2.10 -8.37; Cu 5.28 -0.38 -8.37; Cu -2.84 -4.51 -8.36; Cu -0.46 -5.34 -8.37; Cu -7.62 0.99 -6.29; Cu 5.72 -1.11 8.28; Cu -5.70 -1.20 -8.36; Cu 8.14 0.18 -6.29; Cu 0.03 -0.10 -10.43; Cu -0.98 0.13 10.41; Cu 6.22 1.40 8.30; Cu -6.19 1.28 -8.36; Cu 5.76 -2.85 -8.37; Cu 0.92 1.74 10.42; Cu 1.43 -0.78 10.48; Cu -0.49 -2.38 10.39; Cu -0.45 2.39 -10.43; Cu -2.36 0.73 -10.43; Cu 1.94 1.56 -10.43; Cu -1.88 -1.75 -10.43; Cu 2.42 -0.92 -10.43; Cu 0.51 -2.58 -10.43; Cu -1.40 2.59 10.41; Cu -2.83 -1.50 10.46; Cu 3.27 0.97 10.46; Cu 9.09 0.85 6.18; Cu -3.42 0.97 10.46; Cu -7.16 1.40 8.30; Cu 1.95 -3.20 10.41; Cu 3.86 -1.50 10.46; Cu -2.84 3.22 -10.43; Cu 2.86 3.41 10.39; Cu -4.27 -0.92 -10.43; Cu 4.33 0.73 -10.43; Cu 0.52 4.30 10.46; Cu -1.41 -4.23 -10.43; Cu 2.89 -3.41 -10.43; Cu 7.68 -1.20 -8.36; Cu -9.54 -0.65 -6.32; Cu -0.07 -4.82 10.46; Cu 8.13 -0.20 8.21; Cu -4.75 1.56 -10.43; Cu -3.83 3.41 10.39; Cu -3.80 -3.41 -10.43; Cu 4.81 -1.75 -10.43; Cu 0.98 -5.06 -10.43; Cu -8.10 -0.38 -8.37; Cu -5.26 -0.78 10.48; Cu -1.92 5.01 10.48; Cu 5.71 0.13 10.41; Cu 5.29 2.59 10.41; Cu -5.77 1.74 10.42; Cu -6.66 -0.10 -10.43; Cu -6.18 -2.58 -10.43; Cu 6.72 -0.10 -10.43; Cu -0.02 -1.00 12.49; Cu -0.92 1.01 -12.49; Cu -9.50 0.52 8.23; Cu 1.46 0.19 -12.50; Cu -0.45 -1.47 -12.49; Cu -0.49 1.48 12.50; Cu 1.89 0.65 12.51; Cu -2.40 -0.16 12.51; Cu 0.98 2.67 -12.50; Cu -2.84 -0.64 -12.50; Cu 1.94 -2.30 -12.49; Cu 2.39 -1.83 12.51; Cu -1.91 -2.66 12.49; Cu -7.67 0.13 10.41; Cu 1.43 3.13 12.49; Cu 0.48 -3.47 12.49; Cu 7.61 1.74 10.42; Cu -2.87 2.33 12.49; Cu -1.40 3.50 -12.49; Cu -3.32 1.84 -12.50; Cu 3.37 1.84 -12.50; Cu 3.85 -0.64 -12.50; Cu -2.36 -3.13 -12.50; Cu 0.03 -3.95 -12.50; Cu -0.95 3.96 12.51; Cu 4.29 -0.16 12.51; Cu 3.82 2.33 12.49; Cu -4.30 -1.83 12.51; Cu -4.80 0.65 12.51; Cu -5.22 0.19 -12.50; Cu -4.75 -2.30 -12.49; Cu 4.33 -3.13 -12.50; Cu 2.42 -4.78 -12.49; Cu -8.57 -1.75 -10.43; Cu 0.94 5.64 12.51; Cu 3.32 4.79 12.49; Cu 5.77 1.01 -12.49; Cu -1.88 -5.61 -12.50; Cu 9.11 -0.92 -10.43; Cu -5.26 3.13 12.49; Cu 6.20 1.48 12.50; Cu 6.24 -1.47 -12.49; Cu 6.67 -1.00 12.49; Cu -7.14 -1.47 -12.49; Cu -7.18 1.48 12.50; Cu 8.58 0.65 12.51; Cu -9.53 -0.64 -12.50"}, "run_times": ["relaxations with the learned potential PET-MAD, which propose the guest's sites, 3 runs (108 to 273 atoms): 90 to 228 s each on 16 vCPUs (Intel Xeon).", "r²SCAN relaxation, 4 runs (108 to 109 atoms): 104 to 298 s each on 8 vCPUs (AMD EPYC).", "r²SCAN single point, with a search for lower electronic states, in the DFT code, 4 runs (108 to 273 atoms): 27 to 151 s each on one H200.", "PBEsol stresses of the perfect crystal, for its lattice, in the DFT code (1 atoms): 4 s on 16 vCPUs (AMD EPYC).", "PBEsol single point, with a search for lower electronic states, in the DFT code, 2 runs (108 atoms): 322 to 393 s each on 8 vCPUs (AMD EPYC).", "RPBE stresses of the perfect crystal, for its lattice, in the DFT code (1 atoms): 5 s on 16 vCPUs (AMD EPYC).", "RPBE single point, with a search for lower electronic states, in the DFT code, 2 runs (108 atoms): 355 to 446 s each on 8 vCPUs (AMD EPYC).", "r²SCAN relaxation, 2 runs (273 atoms): 19 to 26 s each on one H200.", "r²SCAN relaxation, 8 runs (273 atoms): 506 to 2,029 s each on 32 vCPUs (AMD EPYC, Intel Xeon).", "r²SCAN relaxation, 13 runs (273 atoms): 22 to 55 s each on one H100.", "r²SCAN single point, with a search for lower electronic states, in the DFT code, 8 runs (273 atoms): 73 to 104 s each on one H100.", "PBEsol single point, with a search for lower electronic states, in the DFT code, 2 runs (273 atoms): 53 to 66 s each on one H100.", "PBEsol single point, with a search for lower electronic states, in the DFT code, 2 runs (273 atoms): 43 to 70 s each on one H200.", "RPBE single point, with a search for lower electronic states, in the DFT code, 2 runs (273 atoms): 57 to 68 s each on one H100.", "RPBE single point, with a search for lower electronic states, in the DFT code, 2 runs (273 atoms): 53 to 73 s each on one H200."]}